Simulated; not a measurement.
{"formula": "RaLa2FeS5", "space_group": "I4/mcm", "property": "effective masses", "method": {"name": "r²SCAN without spin–orbit coupling or phonons, as the bare bands' conductivity masses, averaged over each edge's carriers at 300 K", "program": "The DFT code and BoltzTraP2 26.3.1", "known_error": "We have no test on magnets or on bands as narrow as its electrons', whose masses depend strongly on the functional, and whose real carriers often hop as small polarons."}, "notes": ["A carrier's mass is the harmonic mean over directions.", "The distance to the next band is the least at one k-point, among the states within 0.1 eV of the edge.", "The masses are averaged over magnetic domains.", "The moments are held in their order, which a real crystal may have lost at 300 K. Another order, even of nearly the same energy, can halve or double a heavy mass.", "The remaining notes are on the crystal's structure and ground state.", "Nearly all the compounds of Ra from which the hull is built are copies of like elements' compounds, so a missing competing phase is likelier than usual.", "r²SCAN can choose the wrong magnetic order, or give one to a crystal that really has none."], "caution": "Some of these results are doubtful; see the notes after them.", "structure": {"cell": {"a": 8.058, "c": 13.627}, "sites": [["Ra", "4a", 0, 0, 0.25], ["La", "8h", 0.1635, 0.6635, 0], ["Fe", "4b", 0, 0.5, 0.25], ["S", "4c", 0, 0, 0], ["S", "16l", 0.1465, 0.6465, 0.364]], "relaxed_in": "r²SCAN", "starting_structure": "a guess, made by putting other elements into another crystal's structure, with its cell estimated from like compounds, by learned potentials and a fit to DFT's volumes"}, "values": {"electron_mass_mₑ": 5.6, "electron_masses_by_direction_mₑ": {"in the ab plane": 7.8, "along c": 3.7}, "electron_density_of_states_mass_mₑ": 6.1, "effective_density_of_conduction_states_at_300_K_per_cm3": 3.8e+20, "distance_to_the_next_conduction_band_of_its_spin_eV": 0.0, "hole_mass_mₑ": 2.6, "hole_masses_by_direction_mₑ": {"in the ab plane": 9.2, "along c": 1.1}, "hole_density_of_states_mass_mₑ": 5.9, "effective_density_of_valence_states_at_300_K_per_cm3": 3.6e+20, "distance_to_the_next_valence_band_of_its_spin_eV": 0.06}, "ground_state": {"method": "r²SCAN", "program": "dft", "energy_above_hull_meV_per_atom": 0, "magnetic_order": "antiferromagnetic"}, "notes_on_the_results": {"notes": ["HSE06 puts a band edge in another valley, so the masses may differ from these.", "The gap of these bands, 0.21 eV, is well under HSE06's, 1.44, but HSE06 can overstate the gaps of such compounds, so either may be the nearer.", "The real crystal may be a metal, without these band edges.", "The magnetic cell is twice as large as the crystal's primitive cell. That folds the bands, so the next band can be the same one, brought from another wavevector.", "A check of the slopes at some points suggests that the interpolation makes the electrons about 8% too heavy.", "The remaining notes are on the crystal's structure and ground state.", "The ground state's band edges weren't searched for again with spin–orbit coupling, so its gap with that may be too wide.", "Calculated moments can open a gap as narrow as this crystal's in one that is really a metal, as r²SCAN's do in TaSe₂, though a real gap may also be wider."]}, "run_times": {"this_property": ["r²SCAN single point with band energies, 6 runs (36 atoms, 108 k-points, spin-polarised): from 3.9 min (bands at 18 k-points) to 22 min (bands at 320 k-points) on 16 vCPUs (Intel Xeon), summing to 76 min.", "BoltzTraP2, band interpolation and Boltzmann transport (36 atoms, 8 bands, 419 irreducible k-points): 5 s on 4 vCPUs (AMD EPYC).", "Together these used 20 vCPU-hours."]}}